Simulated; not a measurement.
{"series": "Adsorption of F2 on β-Si₃N₄(0001)", "what_changes": "how the surface is ended", "about": "These values are gathered from the members' own records, and the series may have further members that aren't given here. A pair of members is compared in the methods that have both. The methods disagree on it if two put it in opposite orders, each by more than any stated margin, and it's otherwise too close to tell if one is within that margin. Signs are counted likewise. A percentage is null where the mean size is within the margin. Agreement between methods doesn't show that they're right.", "quantities": [{"quantity": "adsorption energy, in eV", "methods_and_checks": ["Plane-wave PAW DFT, with one adsorbate in a periodic slab's cell. A learned potential proposed the poses, r²SCAN+rVV10 relaxed the best, and the other functionals took its lowest structure, which they relaxed again on metals and left as it was elsewhere, so another form may be lower in them. Each value is for the lowest structure found in which the adsorbate stays whole, counted from the clean slab and the free adsorbate, and is negative for binding. A member that reacted in every start, or in effect in its lowest structure, is missing. Reactions weren't searched for and no barrier was calculated, so a member with no remark on a lower product may be only metastable too. Members can also differ in their cell, as each one's coverage shows, and unlike surfaces in their slab's thickness and in how fully they're ended."], "members": [{"member": "β-Si₃N₄(0001) with 6.0 F and 6.0 NH per nm²", "note": "0.7 per nm²; no bond to the surface; the search also met a lower product of a reaction, at -2.37 eV in r²SCAN+rVV10; its class is unchecked against measurements", "r²SCAN+rVV10": -0.21, "rev-vdW-DF2": -0.15, "RPBE-D3": -0.1, "HSE06-D3": -0.09, "ωB97M-V": -0.15}, {"member": "β-Si₃N₄(0001) with 6.0 OH and 6.0 NH per nm²", "note": "0.7 per nm²; no bond to the surface; counted from a metastable form of the clean slab; the search also met a lower product of a reaction, at -2.52 eV in r²SCAN+rVV10; its class is unchecked against measurements", "r²SCAN+rVV10": -0.2, "rev-vdW-DF2": -0.17, "RPBE-D3": -0.12, "HSE06-D3": -0.04, "ωB97M-V": -0.09}], "agreement": {"margin": 0.05, "all methods": {"on_each_member's_sign": {"agree": 1, "disagree": 0, "too_close_to_tell": 1}, "on_each_pair's_order": {"agree": 0, "disagree": 0, "too_close_to_tell": 1}}, "rev-vdW-DF2 against r²SCAN+rVV10": {"on_each_member's_sign": {"agree": 2, "disagree": 0}, "on_each_pair's_order": {"agree": 0, "disagree": 0, "too_close_to_tell": 1}, "mean_difference": 0.045, "mean_absolute_difference_as_percent_of_the_mean_size": 22.0, "mean_absolute_difference_in_changes_between_members_as_percent_of_their_mean_size": null}, "RPBE-D3 against r²SCAN+rVV10": {"on_each_member's_sign": {"agree": 2, "disagree": 0}, "on_each_pair's_order": {"agree": 0, "disagree": 0, "too_close_to_tell": 1}, "mean_difference": 0.095, "mean_absolute_difference_as_percent_of_the_mean_size": 46.3, "mean_absolute_difference_in_changes_between_members_as_percent_of_their_mean_size": null}, "HSE06-D3 against r²SCAN+rVV10": {"on_each_member's_sign": {"agree": 1, "disagree": 0, "too_close_to_tell": 1}, "on_each_pair's_order": {"agree": 0, "disagree": 0, "too_close_to_tell": 1}, "mean_difference": 0.14, "mean_absolute_difference_as_percent_of_the_mean_size": 68.3, "mean_absolute_difference_in_changes_between_members_as_percent_of_their_mean_size": null}, "ωB97M-V against r²SCAN+rVV10": {"on_each_member's_sign": {"agree": 2, "disagree": 0}, "on_each_pair's_order": {"agree": 0, "disagree": 0, "too_close_to_tell": 1}, "mean_difference": 0.085, "mean_absolute_difference_as_percent_of_the_mean_size": 41.5, "mean_absolute_difference_in_changes_between_members_as_percent_of_their_mean_size": null}}}]}